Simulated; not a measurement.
{"formula": "Na2(UO2)3(P2O7)2", "space_group": "P-1", "property": "orbital make-up of the electronic states", "method": {"name": "r²SCAN, with Löwdin's projections of the states", "program": "our DFT code", "known_error": "In our tests on 61 crystals, our DFT code and VASP agreed within 0.05 eV on a centre and 1 point on a share nine times in ten, but another choice of orbitals often changes a share by 10 to 60% of itself, and typically moves a centre by 0.1 eV, or by 0.3 for an early metal's d and 0.7 for a metal's p."}, "notes": ["Our DFT code projects the states on free atoms' orbitals, made orthogonal by Löwdin's method, and our own script averages over energy, so counts and shares are approximate.", "A shell's centre is the mean energy of the middle 80% of its filled states, over all its element's atoms, and its marks are the means around their 10% and 90% points. Its count includes its share of the bonds, so a formally empty shell has one too.", "What a shell has below the lowest energy that is counted, as in the 2s bands of N, O and F, is left out, so its count can be short.", "Energies are from the valence-band top, and states are counted down to −12 eV. A shell may have gaps between its marks, so its centre is a mean and needn't be a level. Weight in a distant band can pull a mark far out, and the centre too.", "In reality the 5f states of U are much changed by spin–orbit coupling and by correlation, which are left out, so their figures are only a rough guide.", "The shares of the highest filled and the lowest empty state are means over any states that are degenerate with them. Those within 0.3 eV can differ, since a flatter band nearby can outweigh that state.", "The rest of the states lies in shells that aren't named, such as most elements' outer s, or in no orbital, as between the atoms. Most metals' empty p shells aren't projected on, so their neighbours' counts and shares take in part of that weight.", "The d shell of U is wide enough to take in part of the neighbours' states, so its weight in the filled states can be too high.", "The remaining notes are on the crystal's structure and ground state.", "Where empty 5f levels set the gap, that in r²SCAN can be far narrower than a hybrid functional's, and we haven't tested it against measurement.", "With spin–orbit coupling a gap in r²SCAN is usually too narrow, so it needn't be nearer the real one than the gap without."], "values": {"filled_shells": {"U 6d": {"electrons_per_atom": 1.7, "centre_eV": -3.32, "lower_mark_eV": -5.9, "upper_mark_eV": -1.9}, "U 5f": {"electrons_per_atom": 2.6, "centre_eV": -1.62, "lower_mark_eV": -3.8, "upper_mark_eV": -0.3}, "P 3p": {"electrons_per_atom": 1.1, "centre_eV": -5.26, "lower_mark_eV": -8.8, "upper_mark_eV": -2.5}, "O 2p": {"electrons_per_atom": 4.8, "centre_eV": -2.62, "lower_mark_eV": -6.1, "upper_mark_eV": -0.7}}, "shares_within_0.3_eV_of_the_valence_band_top_percent": {"O 2p": 66, "U 5f": 26, "the rest": 8}, "shares_within_0.3_eV_of_the_conduction_band_bottom_percent": {"U 5f": 98, "O 2p": 2, "the rest": 1}, "shares_of_the_highest_filled_state_percent": {"O 2p": 68, "U 5f": 24, "the rest": 7}, "shares_of_the_lowest_empty_state_percent": {"U 5f": 100}}, "structure": {"cell": {"a": 5.343, "b": 6.745, "c": 12.655, "alpha": 92.26, "beta": 99.04, "gamma": 109}, "sites": [["Na", "2i", 0.4276, 0.454, 0.1664], ["U", "1a", 0, 0, 0], ["U", "2i", 0.1352, 0.6709, 0.3741], ["P", "2i", 0.0096, 0.1849, 0.3546], ["P", "2i", 0.4667, 0.0464, 0.8128], ["O", "2i", -0.0005, 0.688, 0.5439], ["O", "2i", 0.0239, 0.2683, 0.0267], ["O", "2i", 0.1115, 0.004, 0.3724], ["O", "2i", 0.1595, 0.348, 0.2872], ["O", "2i", 0.1999, 0.4186, 0.7005], ["O", "2i", 0.275, 0.1065, 0.8747], ["O", "2i", 0.3011, 0.9083, 0.7042], ["O", "2i", 0.3268, 0.7607, 0.2177], ["O", "2i", 0.3961, 0.0919, 0.1249], ["O", "2i", 0.4665, 0.7497, 0.4465]], "relaxed_in": "r²SCAN", "starting_structure": "a guess, made by putting other elements into another crystal's structure, and relaxing or resizing it with learned potentials"}, "ground_state": {"method": "r²SCAN", "program": "our DFT code", "energy_above_hull_meV_per_atom": 0, "magnetic_order": "none"}, "run_times": {"this_property": ["Our DFT code, r²SCAN single point with density of states (29 atoms, 60 k-points, 495-point k-mesh for the density of states): 3.2 min on 16 vCPUs (Intel Xeon)."]}}